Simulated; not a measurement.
{"series": "Wet etching by OH⁻, with 3 further water molecules: [M(OH)₃–NH₂]⁻", "what_changes": "the element M", "about": "These values are gathered from the members' own records, and the series may have further members that aren't given here. A pair of members is compared in the methods that have both. The methods disagree on it if two put it in opposite orders, each by more than any stated margin, and it's otherwise too close to tell if one is within that margin. Signs are counted likewise. A percentage is null where the mean size is within the margin. Agreement between methods doesn't show that they're right.", "quantities": [{"quantity": "the free-energy barrier at 25 °C, in kJ/mol, as the largest rise from the separate reactants, their complex or an intermediate", "methods_and_checks": ["Each cluster is a free molecule, whose name gives the bond that breaks after a dash, or as atoms 1 and 2 of its SMILES, and one step's rate isn't a film's etch rate. The functionals' values are def2-TZVPD single points by PySCF 2.15.1, in SMD water unless another continuum is named, on B3LYP-D4's structures, which a learned potential proposed, and with B3LYP-D4's vibrations. Any CCSD(T) is Psi4 1.11's DLPNO, with MP2's correction to the basis limit and ωB97M-V's solvation. The separate reactants are the cluster alone, and the etchant with its waters, each at 1 mol/L but for water, which is pure. Every method's barrier is along the path whose top is the lowest found by ωB97M-V, though it may start from a minimum beside that path, and every method's highest free energy is on that same path, which needn't be the lowest by the other methods. These calculations missed their check against measurements. ωB97M-V's barriers are 13 kJ/mol (17%) off on average for molecules in water, and order 49 of 53 clearly different pairs rightly, but its differences are about as far off as the measured ones are large. Against films' etch rates it's 27 kJ/mol (30%) off for Si, Ge and their compounds, and 44 (54%) too low for metals' oxides. It orders only 24 of 35 clear pairs of films rightly, and wrongly makes nitride faster than silica in dilute HF, and Ge slower than Si in H₂O₂.", "A metal starts with at most four neighbours here, fewer than it has in many solids, and so may react far more easily than its film. Its levels include its uptake of water, which is taken to be fast, so they aren't like for like with a nonmetal's. It can take up only the case's own few waters, which it shares with any second metal, so it may still have too few.", "Water's own path also runs in such a bath, so a barrier above water's doesn't mean that this etchant slows the step."], "members": [{"member": "[Al(OH)₃–NH₂]⁻", "note": "Hydrolysis. Its record lists a doubt.", "ωB97M-V": 6.4, "PBE0-D3(BJ)": 7.7, "r²SCAN-D4": 7.9, "LC-ωPBE-D3(BJ)": 9.0, "CCSD(T)": 7.1, "ωB97M-V in C-PCM": 3.5}, {"member": "[Ga(OH)₃–NH₂]⁻", "note": "Hydrolysis. Its record lists a doubt.", "ωB97M-V": 14.2, "PBE0-D3(BJ)": 19.6, "r²SCAN-D4": 9.1, "LC-ωPBE-D3(BJ)": 23.3, "ωB97M-V in C-PCM": 20.2}, {"member": "[In(OH)₃–NH₂]⁻", "note": "Hydrolysis. Its record lists a doubt.", "ωB97M-V": 22.1, "PBE0-D3(BJ)": 19.7, "r²SCAN-D4": 23.1, "LC-ωPBE-D3(BJ)": 22.5, "CCSD(T)": 20.2, "ωB97M-V in C-PCM": 17.0}], "agreement": {"margin": 4.0, "all methods": {"on_each_member's_sign": {"agree": 2, "disagree": 0, "too_close_to_tell": 1}, "on_each_pair's_order": {"agree": 1, "disagree": 0, "too_close_to_tell": 2}}, "PBE0-D3(BJ) against ωB97M-V": {"on_each_member's_sign": {"agree": 3, "disagree": 0}, "on_each_pair's_order": {"agree": 2, "disagree": 0, "too_close_to_tell": 1}, "mean_difference": 1.43, "mean_absolute_difference_as_percent_of_the_mean_size": 21.3, "mean_absolute_difference_in_changes_between_members_as_percent_of_their_mean_size": 49.7}, "r²SCAN-D4 against ωB97M-V": {"on_each_member's_sign": {"agree": 3, "disagree": 0}, "on_each_pair's_order": {"agree": 2, "disagree": 0, "too_close_to_tell": 1}, "mean_difference": -0.867, "mean_absolute_difference_as_percent_of_the_mean_size": 17.8, "mean_absolute_difference_in_changes_between_members_as_percent_of_their_mean_size": 42.0}, "LC-ωPBE-D3(BJ) against ωB97M-V": {"on_each_member's_sign": {"agree": 3, "disagree": 0}, "on_each_pair's_order": {"agree": 2, "disagree": 0, "too_close_to_tell": 1}, "mean_difference": 4.03, "mean_absolute_difference_as_percent_of_the_mean_size": 28.3, "mean_absolute_difference_in_changes_between_members_as_percent_of_their_mean_size": 55.4}, "ωB97M-V in C-PCM against ωB97M-V": {"on_each_member's_sign": {"agree": 2, "disagree": 0, "too_close_to_tell": 1}, "on_each_pair's_order": {"agree": 2, "disagree": 0, "too_close_to_tell": 1}, "mean_difference": -0.667, "mean_absolute_difference_as_percent_of_the_mean_size": 32.8, "mean_absolute_difference_in_changes_between_members_as_percent_of_their_mean_size": 70.7}, "CCSD(T) against ωB97M-V": {"on_each_member's_sign": {"agree": 2, "disagree": 0}, "on_each_pair's_order": {"agree": 1, "disagree": 0}, "mean_difference": -0.6, "mean_absolute_difference_as_percent_of_the_mean_size": 9.1, "mean_absolute_difference_in_changes_between_members_as_percent_of_their_mean_size": 16.6}}}, {"quantity": "the path's highest free energy above the separate reactants at 25 °C, in kJ/mol", "methods_and_checks": ["Each cluster is a free molecule, whose name gives the bond that breaks after a dash, or as atoms 1 and 2 of its SMILES, and one step's rate isn't a film's etch rate. The functionals' values are def2-TZVPD single points by PySCF 2.15.1, in SMD water unless another continuum is named, on B3LYP-D4's structures, which a learned potential proposed, and with B3LYP-D4's vibrations. Any CCSD(T) is Psi4 1.11's DLPNO, with MP2's correction to the basis limit and ωB97M-V's solvation. The separate reactants are the cluster alone, and the etchant with its waters, each at 1 mol/L but for water, which is pure. Every method's barrier is along the path whose top is the lowest found by ωB97M-V, though it may start from a minimum beside that path, and every method's highest free energy is on that same path, which needn't be the lowest by the other methods. These calculations missed their check against measurements. ωB97M-V's barriers are 13 kJ/mol (17%) off on average for molecules in water, and order 49 of 53 clearly different pairs rightly, but its differences are about as far off as the measured ones are large. Against films' etch rates it's 27 kJ/mol (30%) off for Si, Ge and their compounds, and 44 (54%) too low for metals' oxides. It orders only 24 of 35 clear pairs of films rightly, and wrongly makes nitride faster than silica in dilute HF, and Ge slower than Si in H₂O₂.", "A metal starts with at most four neighbours here, fewer than it has in many solids, and so may react far more easily than its film. Its levels include its uptake of water, which is taken to be fast, so they aren't like for like with a nonmetal's. It can take up only the case's own few waters, which it shares with any second metal, so it may still have too few.", "Water's own path also runs in such a bath, so a barrier above water's doesn't mean that this etchant slows the step."], "members": [{"member": "[Al(OH)₃–NH₂]⁻", "ωB97M-V": -4.0, "PBE0-D3(BJ)": 1.6, "r²SCAN-D4": -8.5, "LC-ωPBE-D3(BJ)": 3.5, "CCSD(T)": -0.3, "ωB97M-V in C-PCM": 3.4}, {"member": "[Ga(OH)₃–NH₂]⁻", "ωB97M-V": 14.2, "PBE0-D3(BJ)": 19.6, "r²SCAN-D4": 7.9, "LC-ωPBE-D3(BJ)": 23.3, "ωB97M-V in C-PCM": 20.2}, {"member": "[In(OH)₃–NH₂]⁻", "ωB97M-V": -12.6, "PBE0-D3(BJ)": 0.8, "r²SCAN-D4": -20.2, "LC-ωPBE-D3(BJ)": -1.5, "CCSD(T)": -7.1, "ωB97M-V in C-PCM": -6.4}], "agreement": {"margin": 4.0, "all methods": {"on_each_member's_sign": {"agree": 1, "disagree": 0, "too_close_to_tell": 2}, "on_each_pair's_order": {"agree": 2, "disagree": 0, "too_close_to_tell": 1}}, "PBE0-D3(BJ) against ωB97M-V": {"on_each_member's_sign": {"agree": 1, "disagree": 0, "too_close_to_tell": 2}, "on_each_pair's_order": {"agree": 2, "disagree": 0, "too_close_to_tell": 1}, "mean_difference": 8.13, "mean_absolute_difference_as_percent_of_the_mean_size": 79.2, "mean_absolute_difference_in_changes_between_members_as_percent_of_their_mean_size": 29.9}, "r²SCAN-D4 against ωB97M-V": {"on_each_member's_sign": {"agree": 2, "disagree": 0, "too_close_to_tell": 1}, "on_each_pair's_order": {"agree": 3, "disagree": 0}, "mean_difference": -6.13, "mean_absolute_difference_as_percent_of_the_mean_size": 59.7, "mean_absolute_difference_in_changes_between_members_as_percent_of_their_mean_size": 11.6}, "LC-ωPBE-D3(BJ) against ωB97M-V": {"on_each_member's_sign": {"agree": 1, "disagree": 0, "too_close_to_tell": 2}, "on_each_pair's_order": {"agree": 3, "disagree": 0}, "mean_difference": 9.23, "mean_absolute_difference_as_percent_of_the_mean_size": 89.9, "mean_absolute_difference_in_changes_between_members_as_percent_of_their_mean_size": 13.4}, "ωB97M-V in C-PCM against ωB97M-V": {"on_each_member's_sign": {"agree": 2, "disagree": 0, "too_close_to_tell": 1}, "on_each_pair's_order": {"agree": 3, "disagree": 0}, "mean_difference": 6.53, "mean_absolute_difference_as_percent_of_the_mean_size": 63.6, "mean_absolute_difference_in_changes_between_members_as_percent_of_their_mean_size": 5.2}, "CCSD(T) against ωB97M-V": {"on_each_member's_sign": {"agree": 1, "disagree": 0, "too_close_to_tell": 1}, "on_each_pair's_order": {"agree": 1, "disagree": 0}, "mean_difference": 4.6, "mean_absolute_difference_as_percent_of_the_mean_size": 55.4, "mean_absolute_difference_in_changes_between_members_as_percent_of_their_mean_size": 20.9}}}]}